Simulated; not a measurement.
{"series": "Paramagnetic Ir on a cation's site, where that cation's formal charge and the defect's charge add to +4, with S = 1/2", "what_changes": "the host or the site, and with them perhaps the atom that holds the spin", "about": "These values are gathered from the members' own records, and the series may have further members that aren't given here. A pair of members is compared in the methods that have both. The methods disagree on it if two put it in opposite orders, each by more than any stated margin, and it's otherwise too close to tell if one is within that margin. Signs are counted likewise. A percentage is null where the mean size is within the margin. Agreement between methods doesn't show that they're right.", "quantities": [{"quantity": "the isotropic hyperfine coupling of ¹⁹³Ir, in MHz", "methods_and_checks": ["These are calculated by DFT in VASP, in HSE06, a dielectric-dependent PBE0, r²SCAN and PBEsol, all at HSE06's static structure, with no spin–orbit coupling. Even in the hybrids, a small isotropic part can be off by tens of per cent or more for that reason, as each record's tests on radicals show. Each cell has one k-point. For the same spin density a coupling goes as 1/S. Against measured couplings, HSE06's median error in size was 7% for nuclei other than transition-metal guests' own, which passed our check, and 39% for those, which missed it: d³ and d⁵ ions were too small, and the d⁷ and d⁸ ions of Co, Ni and Cu too large."], "members": [{"member": "Ir_Al(+1) in wurtzite AlN", "note": "the PAW file's error in its metal's a is large", "HSE06": -59.4, "DD-PBE0": -63.7, "PBEsol": -29.1}, {"member": "Ir_Al(+1) in α-Al₂O₃", "note": "the PAW file's error in its metal's a is large", "HSE06": -75.8, "DD-PBE0": -92.8, "PBEsol": -45.5}, {"member": "Ir_Ga(+1) in crystalline InGaZnO₄, with Ga and Zn ordered in rows", "note": "the PAW file's error in its metal's a is large", "HSE06": -86.0, "DD-PBE0": -92.7, "PBEsol": -46.2}, {"member": "Ir_Ga(+1) in wurtzite GaN", "note": "the PAW file's error in its metal's a is large", "HSE06": -69.0, "DD-PBE0": -66.2, "PBEsol": -34.7}, {"member": "Ir_Ga(+1) in zinc-blende GaAs", "note": "its one k-point may be rough; the PAW file's error in its metal's a is large. In PBEsol this coupling differs between the one k-point and a mesh by 13% of the larger."}, {"member": "Ir_Ga(+1) in zinc-blende GaP", "note": "the PAW file's error in its metal's a is large"}, {"member": "Ir_Ga(+1) in β-Ga₂O₃", "note": "on site 2 of Ga's 2 kinds (6 O at a mean 2.00 Å in the crystal); the PAW file's error in its metal's a is large", "HSE06": -68.0, "DD-PBE0": -77.8, "PBEsol": -39.3}, {"member": "Ir_Ge(0) in rutile GeO₂", "note": "the PAW file's error in its metal's a is large", "HSE06": -75.1, "DD-PBE0": -82.3, "PBEsol": -45.8}, {"member": "Ir_Hf(0) in monoclinic HfO₂", "note": "the PAW file's error in its metal's a is large", "HSE06": -57.4, "DD-PBE0": -62.2, "PBEsol": -24.3}, {"member": "Ir_In(+1) in bixbyite In₂O₃", "note": "on site 1 of In's 2 kinds (6 O at a mean 2.18 Å in the crystal); the PAW file's error in its metal's a is large", "HSE06": -72.8, "DD-PBE0": -79.7, "PBEsol": -41.8}, {"member": "Ir_In(+1) in zinc-blende InP", "note": "the PAW file's error in its metal's a is large"}, {"member": "Ir_Si(0) in β-Si₃N₄", "note": "the PAW file's error in its metal's a is large", "HSE06": -49.5, "DD-PBE0": -55.2, "PBEsol": -23.3}, {"member": "Ir_Sn(0) in rutile SnO₂", "note": "the PAW file's error in its metal's a is large", "HSE06": -72.8, "DD-PBE0": -80.5, "PBEsol": -44.1}, {"member": "Ir_Ti(0) in rutile TiO₂", "note": "the PAW file's error in its metal's a is large", "HSE06": -74.2, "DD-PBE0": -67.2, "PBEsol": -42.2}, {"member": "Ir_Ti(0) in tetragonal SrTiO₃", "note": "its own record has a further note; the PAW file's error in its metal's a is large", "HSE06": -81.1, "DD-PBE0": -78.3, "PBEsol": -48.1}, {"member": "Ir_Zn(+2) in wurtzite ZnO", "note": "its one k-point may be rough; the PAW file's error in its metal's a is large. In PBEsol this coupling differs between the one k-point and a mesh by 93% of the larger.", "HSE06": -41.3, "DD-PBE0": -44.4, "PBEsol": 31.4}, {"member": "Ir_Zr(0) in monoclinic ZrO₂", "note": "a small coupling of Zr is rough; the PAW file's error in its metal's a is large", "HSE06": -57.6, "DD-PBE0": -60.6, "PBEsol": -26.1}]}, {"quantity": "the net spin in the space that is nearer to the guest than to any other atom, in electrons", "methods_and_checks": ["These are calculated by DFT in VASP, in HSE06, a dielectric-dependent PBE0, r²SCAN and PBEsol, all at HSE06's static structure, with no spin–orbit coupling. Even in the hybrids, a small isotropic part can be off by tens of per cent or more for that reason, as each record's tests on radicals show. Each cell has one k-point. For the same spin density a coupling goes as 1/S. Against measured couplings, HSE06's median error in size was 7% for nuclei other than transition-metal guests' own, which passed our check, and 39% for those, which missed it: d³ and d⁵ ions were too small, and the d⁷ and d⁸ ions of Co, Ni and Cu too large."], "members": [{"member": "Ir_Al(+1) in wurtzite AlN", "note": "the PAW file's error in its metal's a is large", "HSE06": 0.571, "DD-PBE0": 0.569, "r²SCAN": 0.547, "PBEsol": 0.507}, {"member": "Ir_Al(+1) in α-Al₂O₃", "note": "the PAW file's error in its metal's a is large", "HSE06": 0.717, "DD-PBE0": 0.739, "r²SCAN": 0.67, "PBEsol": 0.616}, {"member": "Ir_Ga(+1) in crystalline InGaZnO₄, with Ga and Zn ordered in rows", "note": "the PAW file's error in its metal's a is large", "HSE06": 0.653, "DD-PBE0": 0.654, "r²SCAN": 0.618, "PBEsol": 0.581}, {"member": "Ir_Ga(+1) in wurtzite GaN", "note": "the PAW file's error in its metal's a is large", "HSE06": 0.572, "DD-PBE0": 0.559, "r²SCAN": 0.547, "PBEsol": 0.506}, {"member": "Ir_Ga(+1) in zinc-blende GaAs", "note": "its one k-point may be rough; the PAW file's error in its metal's a is large", "HSE06": 0.439, "DD-PBE0": 0.39, "r²SCAN": 0.414, "PBEsol": 0.347}, {"member": "Ir_Ga(+1) in zinc-blende GaP", "note": "the PAW file's error in its metal's a is large", "HSE06": 0.392, "DD-PBE0": 0.361, "r²SCAN": 0.366, "PBEsol": 0.322}, {"member": "Ir_Ga(+1) in β-Ga₂O₃", "note": "on site 2 of Ga's 2 kinds (6 O at a mean 2.00 Å in the crystal); the PAW file's error in its metal's a is large", "HSE06": 0.711, "DD-PBE0": 0.718, "r²SCAN": 0.659, "PBEsol": 0.6}, {"member": "Ir_Ge(0) in rutile GeO₂", "note": "the PAW file's error in its metal's a is large", "HSE06": 0.693, "DD-PBE0": 0.694, "r²SCAN": 0.642, "PBEsol": 0.587}, {"member": "Ir_Hf(0) in monoclinic HfO₂", "note": "the PAW file's error in its metal's a is large", "HSE06": 0.749, "DD-PBE0": 0.741, "r²SCAN": 0.709, "PBEsol": 0.657}, {"member": "Ir_In(+1) in bixbyite In₂O₃", "note": "on site 1 of In's 2 kinds (6 O at a mean 2.18 Å in the crystal); the PAW file's error in its metal's a is large", "HSE06": 0.74, "DD-PBE0": 0.735, "r²SCAN": 0.685, "PBEsol": 0.617}, {"member": "Ir_In(+1) in zinc-blende InP", "note": "the PAW file's error in its metal's a is large", "HSE06": 0.396, "DD-PBE0": 0.356, "r²SCAN": 0.363, "PBEsol": 0.307}, {"member": "Ir_Si(0) in β-Si₃N₄", "note": "the PAW file's error in its metal's a is large", "HSE06": 0.571, "DD-PBE0": 0.571, "r²SCAN": 0.544, "PBEsol": 0.506}, {"member": "Ir_Sn(0) in rutile SnO₂", "note": "the PAW file's error in its metal's a is large", "HSE06": 0.716, "DD-PBE0": 0.715, "r²SCAN": 0.666, "PBEsol": 0.61}, {"member": "Ir_Ti(0) in rutile TiO₂", "note": "the PAW file's error in its metal's a is large", "HSE06": 0.666, "DD-PBE0": 0.619, "r²SCAN": 0.602, "PBEsol": 0.527}, {"member": "Ir_Ti(0) in tetragonal SrTiO₃", "note": "its own record has a further note; the PAW file's error in its metal's a is large", "HSE06": 0.646, "DD-PBE0": 0.621, "r²SCAN": 0.592, "PBEsol": 0.527}, {"member": "Ir_Zn(+2) in wurtzite ZnO", "note": "its one k-point may be rough; the PAW file's error in its metal's a is large", "HSE06": 0.64, "DD-PBE0": 0.636, "r²SCAN": 0.596, "PBEsol": 0.445}, {"member": "Ir_Zr(0) in monoclinic ZrO₂", "note": "a small coupling of Zr is rough; the PAW file's error in its metal's a is large", "HSE06": 0.751, "DD-PBE0": 0.739, "r²SCAN": 0.711, "PBEsol": 0.658}], "agreement": {"margin": 0.02, "all methods": {"on_each_member's_sign": {"agree": 17, "disagree": 0}, "on_each_pair's_order": {"agree": 107, "disagree": 3, "too_close_to_tell": 26}}, "DD-PBE0 against HSE06": {"on_each_member's_sign": {"agree": 17, "disagree": 0}, "on_each_pair's_order": {"agree": 114, "disagree": 0, "too_close_to_tell": 22}, "mean_difference": -0.0121, "mean_absolute_difference_as_percent_of_the_mean_size": 2.5, "mean_absolute_difference_in_changes_between_members_as_percent_of_their_mean_size": 16.8}, "r²SCAN against HSE06": {"on_each_member's_sign": {"agree": 17, "disagree": 0}, "on_each_pair's_order": {"agree": 117, "disagree": 0, "too_close_to_tell": 19}, "mean_difference": -0.0407, "mean_absolute_difference_as_percent_of_the_mean_size": 6.5, "mean_absolute_difference_in_changes_between_members_as_percent_of_their_mean_size": 11.2}, "PBEsol against HSE06": {"on_each_member's_sign": {"agree": 17, "disagree": 0}, "on_each_pair's_order": {"agree": 110, "disagree": 3, "too_close_to_tell": 23}, "mean_difference": -0.1, "mean_absolute_difference_as_percent_of_the_mean_size": 16.0, "mean_absolute_difference_in_changes_between_members_as_percent_of_their_mean_size": 26.6}}}]}